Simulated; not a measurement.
{"formula": "Ra2Ru7O18", "space_group": "P-1", "property": "magnetic ground state among collinear orders", "method": {"name": "r²SCAN", "program": "dft", "known_error": "On insulators without a U in our tests, it told rightly whether a magnet has a net moment or is an antiferromagnet in 124 of 135, missed measured ordered moments by 0.4 μB on average, and gave an order to 9 of 22 that really have none."}, "notes": ["The moments are spins alone, and a site's is that within a sphere whose radius is about 0.4 of its atom's shortest bond. That holds only a third to three quarters of a 4d or 5d ion's spin.", "A label such as Ru1 counts that element's sites, in the structure's order.", "The values with spin–orbit coupling rest on a further run, with no atom moved and the spins started along c. All the others leave it out.", "Nearly all the compounds of Ra from which the hull is built are copies of like elements' compounds, so a missing competing phase is likelier than usual.", "The magnetic orders were compared without spin–orbit coupling, which is strong on Ru, and can change which is lowest."], "caution": "Some of these results are doubtful; see the notes after them.", "structure": {"cell": {"a": 6.839, "b": 7.191, "c": 7.563, "alpha": 93.68, "beta": 93.87, "gamma": 115.42}, "sites": [["Ra", "2i", 0.3184, 0.6899, 0.1283], ["Ru", "1a", 0, 0, 0], ["Ru", "2i", 0.1764, 0.3825, 0.6977], ["Ru", "2i", 0.1939, 0.8741, 0.6806], ["Ru", "2i", 0.3927, 0.2772, 0.3827], ["O", "2i", 0.0839, 0.7685, 0.4462], ["O", "2i", 0.0865, 0.265, 0.9112], ["O", "2i", 0.0996, 0.5992, 0.7655], ["O", "2i", 0.1038, 0.1327, 0.2513], ["O", "2i", 0.2668, 0.9907, 0.9235], ["O", "2i", 0.2867, 0.1714, 0.6093], ["O", "2i", 0.3187, 0.511, 0.4854], ["O", "2i", 0.476, 0.5607, 0.8066], ["O", "2i", 0.4867, 0.9088, 0.6637]], "relaxed_in": "r²SCAN", "starting_structure": "a guess, made by putting other elements into another crystal's structure, with its cell estimated from like compounds, by learned potentials and a fit to DFT's volumes"}, "values": {"magnetic_order": "antiferromagnetic", "kind_of_order_is_decided_in_this_method": true, "net_moment_μB_per_formula_unit": 0.0, "site_moments_μB": {"Ru1": [0.81, -0.81], "Ru2": [1.1, -1.1], "Ru3": [0.78, -0.78], "Ru4": [1.21, -1.21], "O2": [0.1, -0.1], "O3": [0.18, -0.18], "O4": [0.1, -0.1], "O5": [0.1, -0.1], "O6": [0.09, -0.09], "O8": [0.07, -0.07], "O9": [0.14, -0.14]}, "with_spin_orbit": {"sizes_of_spin_moments_μB": {"Ru": {"from": 0.77, "to": 1.2}, "O": {"from": 0.02, "to": 0.18}}}, "without_it_on_the_same_k_points": {"sizes_of_spin_moments_μB": {"Ru": {"from": 0.78, "to": 1.21}, "O": {"from": 0.02, "to": 0.18}}}, "list_of_orders": [{"order": "the ground state's order (spins opposed in all of the Ru2–Ru4 pairs at 3.05 Å, all of the Ru1–Ru3 pairs at 3.09 Å, all of the Ru2–Ru4 pairs at 3.10 Å, none of the Ru2–Ru3 pairs at 3.48 Å, all at 3.51 Å, all of the Ru3–Ru4 pairs at 3.52 Å and all of the Ru1–Ru2 pairs at 3.53 Å)", "energy_meV_per_magnetic_atom": -50}, {"order": "spins opposed in none of the Ru2–Ru4 pairs at 3.05 Å, all of the Ru1–Ru3 pairs at 3.09 Å, all of the Ru2–Ru4 pairs at 3.10 Å, all of the Ru2–Ru3 pairs at 3.48 Å, all at 3.51 Å, all of the Ru3–Ru4 pairs at 3.52 Å and all of the Ru1–Ru2 pairs at 3.53 Å", "energy_meV_per_magnetic_atom": -46}, {"order": "spins opposed in all of the Ru2–Ru4 pairs at 3.05 Å, none of the Ru1–Ru3 pairs at 3.09 Å, none of the Ru2–Ru4 pairs at 3.10 Å, none of the Ru2–Ru3 pairs at 3.48 Å, all at 3.51 Å, all of the Ru3–Ru4 pairs at 3.52 Å and all of the Ru1–Ru2 pairs at 3.53 Å", "energy_meV_per_magnetic_atom": -39}, {"order": "spins opposed in all of the Ru2–Ru4 pairs at 3.05 Å, none of the Ru1–Ru3 pairs at 3.09 Å, all of the Ru2–Ru4 pairs at 3.10 Å, all of the Ru2–Ru3 pairs at 3.48 Å, all at 3.51 Å, none of the Ru3–Ru4 pairs at 3.52 Å and all of the Ru1–Ru2 pairs at 3.53 Å", "energy_meV_per_magnetic_atom": 0}]}, "ground_state": {"method": "r²SCAN", "program": "dft", "energy_above_hull_meV_per_atom": 0}, "notes_on_the_results": {"notes": ["By their coarse meshes of k-points, the list's energies can be several meV off.", "Spins are opposed in all of the Ru2–Ru4 pairs at 3.05 Å and in all of the Ru1–Ru3 pairs at 3.10 Å. The pairs that O bridges at over 140° are Ru–O–Ru at 3.51 Å (142°), all opposed.", "This is the lowest state found from 52 collinear starts. The list's distances and energies, per Ru, are from rougher runs with fewer k-points, on the structure relaxed from parallel spins. With the two compared states relaxed and with the full k-points, this state lies 56 meV per Ru below the state that parallel spins led to. Some spins of a parallel start turned over by themselves, so there is no relaxed parallel state to compare with. The list leaves out further states, from −36 up.", "By our own fit to the orders' energies, the couplings compete. So a non-collinear order, which this search leaves out, is likely to be lower.", "The ground state's band edges weren't searched for again with spin–orbit coupling, so its gap with that may be too wide.", "Without a U, the gap in r²SCAN of a compound with moments on an open d shell can be several times too narrow."]}}